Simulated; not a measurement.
{"title": "Si dissolved in ordered TiTaN₂", "series": ["Guests in ordered TiTaN₂, between the sites", "Guests in ordered TiTaN₂, on the N site", "Guests in ordered TiTaN₂, on the Ta site", "Guests in ordered TiTaN₂, on the Ti site", "Si in conducting nitrides, between the sites", "Si in conducting nitrides, on a metal's site", "Si in conducting nitrides, on a non-metal's site"], "method": "Plane-wave PAW DFT in our DFT code, in a neutral periodic cell of the ideal crystal, of fixed size, at 0 K, with no zero-point energy or spin–orbit coupling. The learned potential PET-OMat-S 1.0 proposed starting structures, and gives none of the values. r²SCAN relaxed them with quicker settings: a 2×2×2 k-mesh, a smearing of 0.2 eV, coarser grids, larger cores for a host's late metals, and plane waves that fade out around 390 eV. r²SCAN's energies are single points at those structures, on a 6×6×6 mesh (interpolated from a coarser one) with that cutoff at 510 eV and a search for lower electronic and magnetic states, and are extrapolated from a smearing of 0.1 eV to none. PBEsol, RPBE and optB86b-vdW gave single points on the coarse mesh, with spin only where r²SCAN has moments and with those structures stretched to each one's own lattice, and take r²SCAN's correction for the mesh. Tantalum has 13 valence electrons.", "definitions": "A solution energy is that of putting one guest atom in the crystal, and is positive where that costs energy. The guest comes from diamond-cubic Si. A removed host atom joins its own pure element (hexagonal close-packed Ti; body-centred cubic Ta; N₂ gas), so energies for different sites aren't for one equilibrium. A relaxation volume is by how much the defect would swell the crystal at a fixed shape (which the bulk modulus also assumes), from the cell's pressure. The strain energy is roughly what that swelling would take off the solution energy, and hasn't been taken off.", "known_errors": "These solution energies haven't been checked against measurements. In tests, a final mesh 1.6 times as dense moved 9 solution energies by 0.03 eV on average (0.9% of their size, and 0.06 eV at most). Cells of twice the size moved 15 solution energies by 0.05 eV on average (1.4% of their size, and 0.19 eV at most). VASP in our DFT code's place moved 9 solution energies by 0.01 eV on average (0.3% of their size, and 0.03 eV at most).", "host": {"name": "ordered TiTaN₂", "structure": "rock salt with its two metals in the γ-LiFeO₂ order, as a model of the random alloy", "space_group": "I4_1/amd (141)", "r²SCAN lattice constants, Å": [4.319, 4.319, 8.647], "r²SCAN bulk modulus, GPa": 322, "supercell": "128 sites, at least 12.22 Å from their images", "formation energy, eV per atom": {"r²SCAN": -1.5, "PBEsol": -1.53, "RPBE": -1.12, "optB86b-vdW": -1.53}, "r²SCAN mean Bader charges, e": {"Ti": 1.74, "Ta": 2.06, "N": -1.9}}, "sites": {"on the Ti site": {"solution energy, eV": {"against pure Ti": {"r²SCAN": 3.62, "PBEsol": 3.45, "RPBE": 3.38, "optB86b-vdW": 3.58}}, "agreement": "r²SCAN, PBEsol, RPBE and optB86b-vdW put it from 3.38 to 3.62 eV, a spread of 7% of r²SCAN's value.", "in r²SCAN": {"guest's nearest atoms' distances, Å": {"N": [1.89, 1.9, 1.93, 1.93, 1.96, 1.96]}, "guest's Bader charge, e": 3.06, "guest's Bader volume, Å³": 3.2, "guest's moment, μB": 0.0, "relaxation volume, Å³": -1.6, "those distances in the perfect crystal, Å": {"N": [2.14, 2.14, 2.16, 2.16, 2.16, 2.16]}, "guest's distance from the site, Å": 0.03, "largest move of a host atom, Å": 0.27, "strain energy of the fixed cell, eV": 0.0, "atoms around the guest (x y z from it, Å)": "N 0.00 0.00 -1.89; N 0.00 0.00 1.90; N 0.00 -1.93 -0.01; N 0.00 1.93 -0.01; N 1.96 0.00 -0.01; N -1.96 0.00 -0.01; Ti 2.10 -0.01 -2.25; Ti -2.10 0.00 -2.24; Ti 0.00 -2.17 2.18; Ti -0.01 2.18 2.18; Ta -2.17 -0.01 2.19; Ta 2.17 0.00 2.19; Ta 2.16 -2.23 -0.01; Ta 2.16 2.23 -0.02; Ta -2.16 2.23 -0.01; Ta 0.00 -2.15 -2.24; Ta -2.16 -2.23 -0.02; Ta 0.00 2.15 -2.24"}}, "on the Ta site": {"solution energy, eV": {"against pure Ta": {"r²SCAN": 2.08, "PBEsol": 2.05, "RPBE": 2.04, "optB86b-vdW": 2.15}}, "agreement": "r²SCAN, PBEsol, RPBE and optB86b-vdW put it from 2.04 to 2.15 eV, a spread of 5% of r²SCAN's value.", "in r²SCAN": {"guest's nearest atoms' distances, Å": {"N": [1.88, 1.88, 1.95, 1.96, 1.96, 1.98]}, "guest's Bader charge, e": 3.05, "guest's Bader volume, Å³": 3.3, "guest's moment, μB": 0.0, "relaxation volume, Å³": -4.5, "those distances in the perfect crystal, Å": {"N": [2.16, 2.16, 2.16, 2.16, 2.19, 2.19]}, "guest's distance from the site, Å": 0.0, "largest move of a host atom, Å": 0.28, "strain energy of the fixed cell, eV": 0.02, "atoms around the guest (x y z from it, Å)": "N 0.00 -1.88 -0.02; N 0.00 1.88 -0.02; N 0.00 0.00 1.95; N 1.96 0.00 0.00; N -1.96 0.00 0.00; N 0.00 0.00 -1.98; Ti 2.19 0.00 2.13; Ti -2.20 0.00 2.12; Ti 0.00 2.21 -2.11; Ti 0.00 -2.21 -2.11; Ti 2.12 -2.21 0.00; Ta 0.00 -2.22 2.10; Ti 2.12 2.21 0.00; Ti -2.12 -2.21 0.00; Ti -2.12 2.21 0.00; Ta 0.00 2.22 2.10; Ta -2.20 0.00 -2.15; Ta 2.20 0.00 -2.15"}}, "on the N site": {"solution energy, eV": {"against pure N": {"r²SCAN": 6.04, "PBEsol": 6.34, "RPBE": 5.23, "optB86b-vdW": 6.22}}, "agreement": "r²SCAN, PBEsol, RPBE and optB86b-vdW put it from 5.23 to 6.34 eV, a spread of 18% of r²SCAN's value.", "in r²SCAN": {"guest's nearest atoms' distances, Å": {"Ti": [2.3, 2.33, 2.34], "Ta": [2.36, 2.36, 2.4], "N": [2.9, 2.98]}, "guest's Bader charge, e": -1.19, "guest's Bader volume, Å³": 15.5, "guest's moment, μB": 0.0, "relaxation volume, Å³": 14.2, "those distances in the perfect crystal, Å": {"Ti": [2.14, 2.16, 2.16], "Ta": [2.16, 2.16, 2.19]}, "guest's distance from the site, Å": 0.15, "largest move of a host atom, Å": 0.32, "strain energy of the fixed cell, eV": 0.16, "atoms around the guest (x y z from it, Å)": "Ti 0.03 -0.26 2.29; Ti 0.03 2.31 -0.28; Ti 0.03 -2.33 -0.21; Ta -2.33 -0.17 -0.27; Ta 2.34 -0.13 -0.26; Ta 0.01 -0.11 -2.39; N 0.02 2.07 2.03; N -2.18 -0.06 2.03; N 2.21 -0.08 2.03; N -2.18 2.08 -0.15; N 0.00 -2.31 1.97; N 2.21 2.09 -0.15; N 0.02 2.09 -2.35; N -2.17 -2.30 -0.13; N 2.20 -2.27 -0.14; N -2.14 -0.07 -2.41; N 2.16 -0.06 -2.39; N 0.01 -2.31 -2.28"}}, "added, as an interstitial": {"solution energy, eV": {"r²SCAN": 7.92, "PBEsol": 8.49, "RPBE": 7.64, "optB86b-vdW": 8.26}, "agreement": "r²SCAN, PBEsol, RPBE and optB86b-vdW put it from 7.64 to 8.49 eV, a spread of 11% of r²SCAN's value.", "in r²SCAN": {"form": "The guest is on a site of N, 0.13 Å from its centre. Empty or shared site: N (2.9 Å from the guest). An atom of N lies off the sites, 1.69 Å from the guest. An atom of N (3.8 Å from the guest) lies off the sites, 1.82 Å from an atom of Ti.", "guest's nearest atoms' distances, Å": {"N": [1.69]}, "guest's Bader charge, e": -0.19, "guest's Bader volume, Å³": 12.5, "guest's moment, μB": 0.0, "relaxation volume, Å³": 24.3, "atoms around the guest (x y z from it, Å)": "N 1.23 0.00 1.16; Ti -2.31 0.01 -0.17; Ta -0.06 0.00 -2.37; Ti -0.29 0.00 2.37; Ta -0.16 -2.38 -0.32; Ta -0.15 2.38 -0.32; Ti 2.40 0.00 -0.40; N -0.10 -2.21 2.00; N -0.11 2.21 2.00; N 2.06 -2.21 -0.22; N 2.05 2.21 -0.23; N -2.32 0.00 2.06; N -2.25 2.17 -0.14; N -2.26 -2.16 -0.14; N -2.22 0.01 -2.27; N 2.16 0.00 -2.39; N -0.08 -2.14 -2.42; N -0.08 2.14 -2.43; Ta 2.05 1.82 1.94; Ta 2.05 -1.82 1.94", "strain energy of the fixed cell, eV": 0.46}}}, "run_times": ["r²SCAN relaxation of the perfect supercell, in our DFT code (128 atoms): 82 s on 16 vCPUs (AMD EPYC).", "r²SCAN single points at the full cutoff, on the fine mesh with a search for lower electronic states, and on the coarse mesh, in our DFT code, 10 runs (128 to 129 atoms): 629 to 1,228 s each on 32 vCPUs (AMD EPYC, AMD EPYC 9755, Intel Xeon).", "single points in PBEsol, RPBE, optB86b-vdW, in our DFT code, 5 runs (128 to 129 atoms): 118 to 1,511 s each on 8 vCPUs (AMD EPYC).", "relaxations of a reference crystal or molecule in each functional, in our DFT code, 10 runs (1 to 8 atoms): 5 to 110 s each on 8 vCPUs (AMD EPYC).", "a search for single sites' forms with the learned potential PET-OMat-S 1.0, which only proposes structures, 3 runs (128 atoms): 65 to 77 s each on 4 vCPUs (AMD EPYC).", "r²SCAN relaxations of one site, in our DFT code, 3 runs (128 atoms): 102 to 227 s each on 8 vCPUs (AMD EPYC, Intel Xeon).", "a search for forms and paths with the learned potential PET-OMat-S 1.0, which only proposes structures (129 atoms): 1,548 s on 8 vCPUs (AMD EPYC).", "a stretch of the search for the lowest path, which is many r²SCAN relaxations and elastic bands, in our DFT code, 5 runs (129 atoms): 24 to 3,821 s each on 16 vCPUs (AMD EPYC, AMD EPYC 9755).", "single points in HSE06, in our DFT code (129 atoms): 56 s on one H100."]}